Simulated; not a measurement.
{"series": "Thermal ALD from Ni(dmap)2 and Al(CH3)2Cl and then H2", "what_changes": "the film or its face", "about": "These values are gathered from the members' own records, and the series may have further members that aren't given here. A pair of members is compared in the methods that have both. The methods disagree on it if two put it in opposite orders, each by more than any stated margin, and it's otherwise too close to tell if one is within that margin. Signs are counted likewise. A percentage is null where the mean size is within the margin. Agreement between methods doesn't show that they're right.", "quantities": [{"quantity": "the lowest temperature at which the precursor by itself goes on depositing its metal, or a carbide, nitride, oxide or phosphide of it, in K", "methods_and_checks": ["Our own mean-field simulations of thermal ALD on one face of the film, every 25 °C from 50 to 650 °C, with rate constants from plane-wave DFT: rev-vdW-DF2's structures and vibrations, and each functional's single points. Doses are 10 Pa of the precursor for 2 s and 100 Pa of each co-reactant for 10 s. optB88-vdW is close kin to rev-vdW-DF2, and RPBE has no dispersion, which can give a molecule a false barrier to landing. The model has only the film's own surface and buries free carbon only where a quantity says so, so it can miss the decomposition that ends a real window. It assumes that by-products never return, so that an uphill cycle can run, that a dose of Si or B limits itself, and that just one layer of a compound film can react in a cycle, and mixes freely. It also assumes that H and a co-reactant's own species don't crowd the precursor's, though in DFT's layers they do. Many windows rest on that, so a note gives rev-vdW-DF2's value with shared crowding where it differs. Each cycle has its own list of steps, whose choice can change a carbon-bearing precursor's growth hundreds of times, and decide whether there is any. A full layer can jam, since a step's products need their whole size in it, which can give a false lack of growth. Growth can be very sensitive to those sizes: making one residue 7% smaller cut one cycle's a hundredfold, and giving fragments that differ only in H their own sizes, in place of one, moved some onsets by over 200 K, in several functionals alike. Growth counts as the film's where it's near its composition, the precursor doesn't go on depositing with its residues, and no one foreign solid stays favoured, with over one atom a nm² of its foreign elements on the face, through all the doses (in unlimited growth, the precursor's) of the last cycle, or of most of the last ones where they swing. One usually is after some dose, so a real film may be impure. Growth doesn't count as self-limited where a longer dose of the precursor, or of a co-reactant with Al or Zn, was found to raise the deposit steeply, to several layers. All four functionals put every checked deposition from a halide, a carbonyl or RuO4 too far uphill, by about half of its enthalpy's mean size, so a lack of growth, or etching, may be false even where they agree. This model missed our pass mark against published processes (70% of each outcome right, and temperatures within 50 K, better than guessing their median and 75% in order). So did an earlier version, whose cases guided its changes. It ran at its own doses, on flat faces, and is fitted to no case, but wasn't built blind to any. Growth counted, self-limited or not, at any temperature that the paper tried, unless one foreign solid stayed favoured. The figures are rev-vdW-DF2's. Its new cases are too few for a pass. Of 6 processes that grew the metal, it grew it in 3, but all of those are just old cases with one more dose. In 6 that grew an oxide or a nitride, it grew no metal, but nothing else either. For 7 precursors, its temperatures of decomposition were a mean 219 K from the published ones (42% of the absolute temperature; +162 K with its sign), or 120 K (23%; +40 K) if their carbon can become graphite, against 85 K for guessing their median. Many of the published ones are only upper bounds, and one is disputed. On the old cases, which are no test of the changes, it grew the metal in 19 of the 24 that did (RPBE in 4, and rev-vdW-DF2 in 2 if every adsorbate crowds every other), and wrongly in 3 of the 11 that didn't. It was off by 78 K (16%; +58 K) in 18 lowest reported temperatures of growth, against 47 K for guessing, and by 267 K (50%; +255 K) in 8 of decomposition, or 126 K (24%; +37 K) with graphite, against 86 K. Temperatures outside 50 to 650 °C count as those ends, and without graphite 9 of the 15 precursors didn't decompose below 650 °C. Most of the processes that grew the metal burn the ligands of Ru, Rh or Ir, and none confirms the model's growth from a chloride, or of a silicide or an aluminide. The model also missed our pass mark on published processes for Co, Cu, Ni, Pt, W and four nitrides, with no silicide or aluminide among them. They were listed beforehand, but the model was then changed after runs on closely related cycles, and a few weren't calculated. In rev-vdW-DF2 it grew the metal in 13 of 15 that did (7 if every adsorbate crowds every other, and 4 in RPBE), though two of those were only a Cu precursor's own decomposition. The count stayed at 13 until more of nitrogen's steps were added, which made it 14, but that came after these results had been seen, so the gain is no test. It grew the metal in just 2 of 12 more that had been set aside as poorer tests. It grew a conducting nitride in 2 of 10 that did, and only from 450 °C. Of 28 that gave an oxide, another nitride or nothing, it wrongly grew the conductor in 11 (4 with that crowding), and nothing in 14. With O₂ or O₃ as the only co-reactant, all 12 processes of Co, Cu, Ni and W really gave oxides, but it gave the metal in 7. It was off by a mean 122 K (23% of the absolute temperature; +89 K with its sign) in 11 lowest reported temperatures of growth, most of all on the nitrides, against 79 K for guessing their median. In 11 temperatures of decomposition, many only bounds and none on Cu or Ni, it was off by 264 K (51%; +264 K), or 135 K (26%; +84 K) with graphite, against 66 K. Those figures count as 650 °C the 2 that didn't grow below that, and the 7 that didn't decompose (1 with graphite)."], "members": [{"member": "NiAl(100)", "note": "Perhaps lower in rev-vdW-DF2, r²SCAN+rVV10 and optB88-vdW. With shared crowding, 373 K. Any metal from the precursor by itself grows at this compound face's rates, though it would soon cover the face, so such growth may be false. As the precursor lands, a ligand already lets go of much of its hold on the metal, so its binding includes that, and its first barriers aren't those of the whole molecule. Whether a search finds such a form is partly chance, and can make similar precursors' binding differ by over 2 eV. The precursor's carbon has no sink in the model's main runs, so any that stays shuts the face, and limits the growth by assumption. A lack of deposition by the precursor alone, or a window's upper end, is therefore no sign that it's stable. In the other limit, if its carbon can also become graphite with no barrier, which may be too easy, the precursor alone first goes on depositing at 50 °C in rev-vdW-DF2. Only bare C atoms and chains become graphite, so any other fragments can jam the face, and delay that by over 100 K. Near or below the simulated amounts of O*, DFT's layers rebuild the face or react, so their saturation is unsure, and a real face may go on reacting.", "rev-vdW-DF2": 323.0, "r²SCAN+rVV10": 323.0, "optB88-vdW": 323.0, "RPBE": 398.0}, {"member": "NiAl(110)", "note": "No temperature can be given in RPBE. With shared crowding, 398 K. Any metal from the precursor by itself grows at this compound face's rates, though it would soon cover the face, so such growth may be false. The precursor's carbon has no sink in the model's main runs, so any that stays shuts the face, and limits the growth by assumption. A lack of deposition by the precursor alone, or a window's upper end, is therefore no sign that it's stable. In the other limit, if its carbon can also become graphite with no barrier, which may be too easy, the precursor alone first goes on depositing at 75 °C in rev-vdW-DF2. Only bare C atoms and chains become graphite, so any other fragments can jam the face, and delay that by over 100 K.", "rev-vdW-DF2": 348.0, "optB88-vdW": 398.0}, {"member": "Ni₂Al₃(10-11)", "note": "Any metal from the precursor by itself grows at this compound face's rates, though it would soon cover the face, so such growth may be false. As the precursor lands, a ligand already lets go of much of its hold on the metal, so its binding includes that, and its first barriers aren't those of the whole molecule. Whether a search finds such a form is partly chance, and can make similar precursors' binding differ by over 2 eV. The precursor's carbon has no sink in the model's main runs, so any that stays shuts the face, and limits the growth by assumption. A lack of deposition by the precursor alone, or a window's upper end, is therefore no sign that it's stable. In the other limit, if its carbon can also become graphite with no barrier, which may be too easy, the precursor alone first goes on depositing at 225 °C in rev-vdW-DF2. Only bare C atoms and chains become graphite, so any other fragments can jam the face, and delay that by over 100 K. Near or below the simulated amounts of O*, DFT's layers rebuild the face or react, so their saturation is unsure, and a real face may go on reacting.", "rev-vdW-DF2": 523.0, "r²SCAN+rVV10": 798.0, "optB88-vdW": 673.0, "RPBE": 473.0}]}, {"quantity": "the lowest temperature at which one dose of the precursor by itself leaves a C atom a nm² in broken ligands, in K", "methods_and_checks": ["Our own mean-field simulations of thermal ALD on one face of the film, every 25 °C from 50 to 650 °C, with rate constants from plane-wave DFT: rev-vdW-DF2's structures and vibrations, and each functional's single points. Doses are 10 Pa of the precursor for 2 s and 100 Pa of each co-reactant for 10 s. optB88-vdW is close kin to rev-vdW-DF2, and RPBE has no dispersion, which can give a molecule a false barrier to landing. The model has only the film's own surface and buries free carbon only where a quantity says so, so it can miss the decomposition that ends a real window. It assumes that by-products never return, so that an uphill cycle can run, that a dose of Si or B limits itself, and that just one layer of a compound film can react in a cycle, and mixes freely. It also assumes that H and a co-reactant's own species don't crowd the precursor's, though in DFT's layers they do. Many windows rest on that, so a note gives rev-vdW-DF2's value with shared crowding where it differs. Each cycle has its own list of steps, whose choice can change a carbon-bearing precursor's growth hundreds of times, and decide whether there is any. A full layer can jam, since a step's products need their whole size in it, which can give a false lack of growth. Growth can be very sensitive to those sizes: making one residue 7% smaller cut one cycle's a hundredfold, and giving fragments that differ only in H their own sizes, in place of one, moved some onsets by over 200 K, in several functionals alike. Growth counts as the film's where it's near its composition, the precursor doesn't go on depositing with its residues, and no one foreign solid stays favoured, with over one atom a nm² of its foreign elements on the face, through all the doses (in unlimited growth, the precursor's) of the last cycle, or of most of the last ones where they swing. One usually is after some dose, so a real film may be impure. Growth doesn't count as self-limited where a longer dose of the precursor, or of a co-reactant with Al or Zn, was found to raise the deposit steeply, to several layers. All four functionals put every checked deposition from a halide, a carbonyl or RuO4 too far uphill, by about half of its enthalpy's mean size, so a lack of growth, or etching, may be false even where they agree. This model missed our pass mark against published processes (70% of each outcome right, and temperatures within 50 K, better than guessing their median and 75% in order). So did an earlier version, whose cases guided its changes. It ran at its own doses, on flat faces, and is fitted to no case, but wasn't built blind to any. Growth counted, self-limited or not, at any temperature that the paper tried, unless one foreign solid stayed favoured. The figures are rev-vdW-DF2's. Its new cases are too few for a pass. Of 6 processes that grew the metal, it grew it in 3, but all of those are just old cases with one more dose. In 6 that grew an oxide or a nitride, it grew no metal, but nothing else either. For 7 precursors, its temperatures of decomposition were a mean 219 K from the published ones (42% of the absolute temperature; +162 K with its sign), or 120 K (23%; +40 K) if their carbon can become graphite, against 85 K for guessing their median. Many of the published ones are only upper bounds, and one is disputed. On the old cases, which are no test of the changes, it grew the metal in 19 of the 24 that did (RPBE in 4, and rev-vdW-DF2 in 2 if every adsorbate crowds every other), and wrongly in 3 of the 11 that didn't. It was off by 78 K (16%; +58 K) in 18 lowest reported temperatures of growth, against 47 K for guessing, and by 267 K (50%; +255 K) in 8 of decomposition, or 126 K (24%; +37 K) with graphite, against 86 K. Temperatures outside 50 to 650 °C count as those ends, and without graphite 9 of the 15 precursors didn't decompose below 650 °C. Most of the processes that grew the metal burn the ligands of Ru, Rh or Ir, and none confirms the model's growth from a chloride, or of a silicide or an aluminide. The model also missed our pass mark on published processes for Co, Cu, Ni, Pt, W and four nitrides, with no silicide or aluminide among them. They were listed beforehand, but the model was then changed after runs on closely related cycles, and a few weren't calculated. In rev-vdW-DF2 it grew the metal in 13 of 15 that did (7 if every adsorbate crowds every other, and 4 in RPBE), though two of those were only a Cu precursor's own decomposition. The count stayed at 13 until more of nitrogen's steps were added, which made it 14, but that came after these results had been seen, so the gain is no test. It grew the metal in just 2 of 12 more that had been set aside as poorer tests. It grew a conducting nitride in 2 of 10 that did, and only from 450 °C. Of 28 that gave an oxide, another nitride or nothing, it wrongly grew the conductor in 11 (4 with that crowding), and nothing in 14. With O₂ or O₃ as the only co-reactant, all 12 processes of Co, Cu, Ni and W really gave oxides, but it gave the metal in 7. It was off by a mean 122 K (23% of the absolute temperature; +89 K with its sign) in 11 lowest reported temperatures of growth, most of all on the nitrides, against 79 K for guessing their median. In 11 temperatures of decomposition, many only bounds and none on Cu or Ni, it was off by 264 K (51%; +264 K), or 135 K (26%; +84 K) with graphite, against 66 K. Those figures count as 650 °C the 2 that didn't grow below that, and the 7 that didn't decompose (1 with graphite)."], "members": [{"member": "NiAl(100)", "note": "Perhaps lower in optB88-vdW. With shared crowding, 373 K. Any metal from the precursor by itself grows at this compound face's rates, though it would soon cover the face, so such growth may be false. As the precursor lands, a ligand already lets go of much of its hold on the metal, so its binding includes that, and its first barriers aren't those of the whole molecule. Whether a search finds such a form is partly chance, and can make similar precursors' binding differ by over 2 eV. The precursor's carbon has no sink in the model's main runs, so any that stays shuts the face, and limits the growth by assumption. A lack of deposition by the precursor alone, or a window's upper end, is therefore no sign that it's stable. In the other limit, if its carbon can also become graphite with no barrier, which may be too easy, the precursor alone first goes on depositing at 50 °C in rev-vdW-DF2. Only bare C atoms and chains become graphite, so any other fragments can jam the face, and delay that by over 100 K. Near or below the simulated amounts of O*, DFT's layers rebuild the face or react, so their saturation is unsure, and a real face may go on reacting.", "rev-vdW-DF2": 398.0, "r²SCAN+rVV10": 423.0, "optB88-vdW": 323.0, "RPBE": 423.0}, {"member": "NiAl(110)", "note": "None up to 923 K in RPBE. With shared crowding, 423 K. Any metal from the precursor by itself grows at this compound face's rates, though it would soon cover the face, so such growth may be false. The precursor's carbon has no sink in the model's main runs, so any that stays shuts the face, and limits the growth by assumption. A lack of deposition by the precursor alone, or a window's upper end, is therefore no sign that it's stable. In the other limit, if its carbon can also become graphite with no barrier, which may be too easy, the precursor alone first goes on depositing at 75 °C in rev-vdW-DF2. Only bare C atoms and chains become graphite, so any other fragments can jam the face, and delay that by over 100 K.", "rev-vdW-DF2": 398.0, "r²SCAN+rVV10": 398.0}, {"member": "Ni₂Al₃(10-11)", "note": "None up to 923 K in RPBE. Any metal from the precursor by itself grows at this compound face's rates, though it would soon cover the face, so such growth may be false. As the precursor lands, a ligand already lets go of much of its hold on the metal, so its binding includes that, and its first barriers aren't those of the whole molecule. Whether a search finds such a form is partly chance, and can make similar precursors' binding differ by over 2 eV. The precursor's carbon has no sink in the model's main runs, so any that stays shuts the face, and limits the growth by assumption. A lack of deposition by the precursor alone, or a window's upper end, is therefore no sign that it's stable. In the other limit, if its carbon can also become graphite with no barrier, which may be too easy, the precursor alone first goes on depositing at 225 °C in rev-vdW-DF2. Only bare C atoms and chains become graphite, so any other fragments can jam the face, and delay that by over 100 K. Near or below the simulated amounts of O*, DFT's layers rebuild the face or react, so their saturation is unsure, and a real face may go on reacting.", "rev-vdW-DF2": 473.0, "r²SCAN+rVV10": 473.0, "optB88-vdW": 473.0}]}, {"quantity": "the lowest temperature at which the precursor by itself goes on depositing if its carbon can also become graphite with no barrier, in K", "methods_and_checks": ["Our own mean-field simulations of thermal ALD on one face of the film, every 25 °C from 50 to 650 °C, with rate constants from plane-wave DFT: rev-vdW-DF2's structures and vibrations, and each functional's single points. Doses are 10 Pa of the precursor for 2 s and 100 Pa of each co-reactant for 10 s. optB88-vdW is close kin to rev-vdW-DF2, and RPBE has no dispersion, which can give a molecule a false barrier to landing. The model has only the film's own surface and buries free carbon only where a quantity says so, so it can miss the decomposition that ends a real window. It assumes that by-products never return, so that an uphill cycle can run, that a dose of Si or B limits itself, and that just one layer of a compound film can react in a cycle, and mixes freely. It also assumes that H and a co-reactant's own species don't crowd the precursor's, though in DFT's layers they do. Many windows rest on that, so a note gives rev-vdW-DF2's value with shared crowding where it differs. Each cycle has its own list of steps, whose choice can change a carbon-bearing precursor's growth hundreds of times, and decide whether there is any. A full layer can jam, since a step's products need their whole size in it, which can give a false lack of growth. Growth can be very sensitive to those sizes: making one residue 7% smaller cut one cycle's a hundredfold, and giving fragments that differ only in H their own sizes, in place of one, moved some onsets by over 200 K, in several functionals alike. Growth counts as the film's where it's near its composition, the precursor doesn't go on depositing with its residues, and no one foreign solid stays favoured, with over one atom a nm² of its foreign elements on the face, through all the doses (in unlimited growth, the precursor's) of the last cycle, or of most of the last ones where they swing. One usually is after some dose, so a real film may be impure. Growth doesn't count as self-limited where a longer dose of the precursor, or of a co-reactant with Al or Zn, was found to raise the deposit steeply, to several layers. All four functionals put every checked deposition from a halide, a carbonyl or RuO4 too far uphill, by about half of its enthalpy's mean size, so a lack of growth, or etching, may be false even where they agree. This model missed our pass mark against published processes (70% of each outcome right, and temperatures within 50 K, better than guessing their median and 75% in order). So did an earlier version, whose cases guided its changes. It ran at its own doses, on flat faces, and is fitted to no case, but wasn't built blind to any. Growth counted, self-limited or not, at any temperature that the paper tried, unless one foreign solid stayed favoured. The figures are rev-vdW-DF2's. Its new cases are too few for a pass. Of 6 processes that grew the metal, it grew it in 3, but all of those are just old cases with one more dose. In 6 that grew an oxide or a nitride, it grew no metal, but nothing else either. For 7 precursors, its temperatures of decomposition were a mean 219 K from the published ones (42% of the absolute temperature; +162 K with its sign), or 120 K (23%; +40 K) if their carbon can become graphite, against 85 K for guessing their median. Many of the published ones are only upper bounds, and one is disputed. On the old cases, which are no test of the changes, it grew the metal in 19 of the 24 that did (RPBE in 4, and rev-vdW-DF2 in 2 if every adsorbate crowds every other), and wrongly in 3 of the 11 that didn't. It was off by 78 K (16%; +58 K) in 18 lowest reported temperatures of growth, against 47 K for guessing, and by 267 K (50%; +255 K) in 8 of decomposition, or 126 K (24%; +37 K) with graphite, against 86 K. Temperatures outside 50 to 650 °C count as those ends, and without graphite 9 of the 15 precursors didn't decompose below 650 °C. Most of the processes that grew the metal burn the ligands of Ru, Rh or Ir, and none confirms the model's growth from a chloride, or of a silicide or an aluminide. The model also missed our pass mark on published processes for Co, Cu, Ni, Pt, W and four nitrides, with no silicide or aluminide among them. They were listed beforehand, but the model was then changed after runs on closely related cycles, and a few weren't calculated. In rev-vdW-DF2 it grew the metal in 13 of 15 that did (7 if every adsorbate crowds every other, and 4 in RPBE), though two of those were only a Cu precursor's own decomposition. The count stayed at 13 until more of nitrogen's steps were added, which made it 14, but that came after these results had been seen, so the gain is no test. It grew the metal in just 2 of 12 more that had been set aside as poorer tests. It grew a conducting nitride in 2 of 10 that did, and only from 450 °C. Of 28 that gave an oxide, another nitride or nothing, it wrongly grew the conductor in 11 (4 with that crowding), and nothing in 14. With O₂ or O₃ as the only co-reactant, all 12 processes of Co, Cu, Ni and W really gave oxides, but it gave the metal in 7. It was off by a mean 122 K (23% of the absolute temperature; +89 K with its sign) in 11 lowest reported temperatures of growth, most of all on the nitrides, against 79 K for guessing their median. In 11 temperatures of decomposition, many only bounds and none on Cu or Ni, it was off by 264 K (51%; +264 K), or 135 K (26%; +84 K) with graphite, against 66 K. Those figures count as 650 °C the 2 that didn't grow below that, and the 7 that didn't decompose (1 with graphite)."], "members": [{"member": "NiAl(100)", "note": "Perhaps lower in rev-vdW-DF2, r²SCAN+rVV10 and optB88-vdW. With shared crowding, 373 K. Any metal from the precursor by itself grows at this compound face's rates, though it would soon cover the face, so such growth may be false. As the precursor lands, a ligand already lets go of much of its hold on the metal, so its binding includes that, and its first barriers aren't those of the whole molecule. Whether a search finds such a form is partly chance, and can make similar precursors' binding differ by over 2 eV. The precursor's carbon has no sink in the model's main runs, so any that stays shuts the face, and limits the growth by assumption. A lack of deposition by the precursor alone, or a window's upper end, is therefore no sign that it's stable. In the other limit, if its carbon can also become graphite with no barrier, which may be too easy, the precursor alone first goes on depositing at 50 °C in rev-vdW-DF2. Only bare C atoms and chains become graphite, so any other fragments can jam the face, and delay that by over 100 K. Near or below the simulated amounts of O*, DFT's layers rebuild the face or react, so their saturation is unsure, and a real face may go on reacting.", "rev-vdW-DF2": 323.0, "r²SCAN+rVV10": 323.0, "optB88-vdW": 323.0, "RPBE": 398.0}, {"member": "NiAl(110)", "note": "No temperature can be given in RPBE. With shared crowding, 398 K. Any metal from the precursor by itself grows at this compound face's rates, though it would soon cover the face, so such growth may be false. The precursor's carbon has no sink in the model's main runs, so any that stays shuts the face, and limits the growth by assumption. A lack of deposition by the precursor alone, or a window's upper end, is therefore no sign that it's stable. In the other limit, if its carbon can also become graphite with no barrier, which may be too easy, the precursor alone first goes on depositing at 75 °C in rev-vdW-DF2. Only bare C atoms and chains become graphite, so any other fragments can jam the face, and delay that by over 100 K.", "rev-vdW-DF2": 348.0, "optB88-vdW": 398.0}, {"member": "Ni₂Al₃(10-11)", "note": "With shared crowding, 523 K. Any metal from the precursor by itself grows at this compound face's rates, though it would soon cover the face, so such growth may be false. As the precursor lands, a ligand already lets go of much of its hold on the metal, so its binding includes that, and its first barriers aren't those of the whole molecule. Whether a search finds such a form is partly chance, and can make similar precursors' binding differ by over 2 eV. The precursor's carbon has no sink in the model's main runs, so any that stays shuts the face, and limits the growth by assumption. A lack of deposition by the precursor alone, or a window's upper end, is therefore no sign that it's stable. In the other limit, if its carbon can also become graphite with no barrier, which may be too easy, the precursor alone first goes on depositing at 225 °C in rev-vdW-DF2. Only bare C atoms and chains become graphite, so any other fragments can jam the face, and delay that by over 100 K. Near or below the simulated amounts of O*, DFT's layers rebuild the face or react, so their saturation is unsure, and a real face may go on reacting.", "rev-vdW-DF2": 498.0, "r²SCAN+rVV10": 523.0, "optB88-vdW": 498.0, "RPBE": 473.0}]}, {"quantity": "the width of the film's window of self-limited growth up to 400 °C, in K (25 for each temperature in it)", "methods_and_checks": ["Our own mean-field simulations of thermal ALD on one face of the film, every 25 °C from 50 to 650 °C, with rate constants from plane-wave DFT: rev-vdW-DF2's structures and vibrations, and each functional's single points. Doses are 10 Pa of the precursor for 2 s and 100 Pa of each co-reactant for 10 s. optB88-vdW is close kin to rev-vdW-DF2, and RPBE has no dispersion, which can give a molecule a false barrier to landing. The model has only the film's own surface and buries free carbon only where a quantity says so, so it can miss the decomposition that ends a real window. It assumes that by-products never return, so that an uphill cycle can run, that a dose of Si or B limits itself, and that just one layer of a compound film can react in a cycle, and mixes freely. It also assumes that H and a co-reactant's own species don't crowd the precursor's, though in DFT's layers they do. Many windows rest on that, so a note gives rev-vdW-DF2's value with shared crowding where it differs. Each cycle has its own list of steps, whose choice can change a carbon-bearing precursor's growth hundreds of times, and decide whether there is any. A full layer can jam, since a step's products need their whole size in it, which can give a false lack of growth. Growth can be very sensitive to those sizes: making one residue 7% smaller cut one cycle's a hundredfold, and giving fragments that differ only in H their own sizes, in place of one, moved some onsets by over 200 K, in several functionals alike. Growth counts as the film's where it's near its composition, the precursor doesn't go on depositing with its residues, and no one foreign solid stays favoured, with over one atom a nm² of its foreign elements on the face, through all the doses (in unlimited growth, the precursor's) of the last cycle, or of most of the last ones where they swing. One usually is after some dose, so a real film may be impure. Growth doesn't count as self-limited where a longer dose of the precursor, or of a co-reactant with Al or Zn, was found to raise the deposit steeply, to several layers. All four functionals put every checked deposition from a halide, a carbonyl or RuO4 too far uphill, by about half of its enthalpy's mean size, so a lack of growth, or etching, may be false even where they agree. This model missed our pass mark against published processes (70% of each outcome right, and temperatures within 50 K, better than guessing their median and 75% in order). So did an earlier version, whose cases guided its changes. It ran at its own doses, on flat faces, and is fitted to no case, but wasn't built blind to any. Growth counted, self-limited or not, at any temperature that the paper tried, unless one foreign solid stayed favoured. The figures are rev-vdW-DF2's. Its new cases are too few for a pass. Of 6 processes that grew the metal, it grew it in 3, but all of those are just old cases with one more dose. In 6 that grew an oxide or a nitride, it grew no metal, but nothing else either. For 7 precursors, its temperatures of decomposition were a mean 219 K from the published ones (42% of the absolute temperature; +162 K with its sign), or 120 K (23%; +40 K) if their carbon can become graphite, against 85 K for guessing their median. Many of the published ones are only upper bounds, and one is disputed. On the old cases, which are no test of the changes, it grew the metal in 19 of the 24 that did (RPBE in 4, and rev-vdW-DF2 in 2 if every adsorbate crowds every other), and wrongly in 3 of the 11 that didn't. It was off by 78 K (16%; +58 K) in 18 lowest reported temperatures of growth, against 47 K for guessing, and by 267 K (50%; +255 K) in 8 of decomposition, or 126 K (24%; +37 K) with graphite, against 86 K. Temperatures outside 50 to 650 °C count as those ends, and without graphite 9 of the 15 precursors didn't decompose below 650 °C. Most of the processes that grew the metal burn the ligands of Ru, Rh or Ir, and none confirms the model's growth from a chloride, or of a silicide or an aluminide. The model also missed our pass mark on published processes for Co, Cu, Ni, Pt, W and four nitrides, with no silicide or aluminide among them. They were listed beforehand, but the model was then changed after runs on closely related cycles, and a few weren't calculated. In rev-vdW-DF2 it grew the metal in 13 of 15 that did (7 if every adsorbate crowds every other, and 4 in RPBE), though two of those were only a Cu precursor's own decomposition. The count stayed at 13 until more of nitrogen's steps were added, which made it 14, but that came after these results had been seen, so the gain is no test. It grew the metal in just 2 of 12 more that had been set aside as poorer tests. It grew a conducting nitride in 2 of 10 that did, and only from 450 °C. Of 28 that gave an oxide, another nitride or nothing, it wrongly grew the conductor in 11 (4 with that crowding), and nothing in 14. With O₂ or O₃ as the only co-reactant, all 12 processes of Co, Cu, Ni and W really gave oxides, but it gave the metal in 7. It was off by a mean 122 K (23% of the absolute temperature; +89 K with its sign) in 11 lowest reported temperatures of growth, most of all on the nitrides, against 79 K for guessing their median. In 11 temperatures of decomposition, many only bounds and none on Cu or Ni, it was off by 264 K (51%; +264 K), or 135 K (26%; +84 K) with graphite, against 66 K. Those figures count as 650 °C the 2 that didn't grow below that, and the 7 that didn't decompose (1 with graphite)."], "members": [{"member": "NiAl(100)", "note": "Any metal from the precursor by itself grows at this compound face's rates, though it would soon cover the face, so such growth may be false. As the precursor lands, a ligand already lets go of much of its hold on the metal, so its binding includes that, and its first barriers aren't those of the whole molecule. Whether a search finds such a form is partly chance, and can make similar precursors' binding differ by over 2 eV. The precursor's carbon has no sink in the model's main runs, so any that stays shuts the face, and limits the growth by assumption. A lack of deposition by the precursor alone, or a window's upper end, is therefore no sign that it's stable. In the other limit, if its carbon can also become graphite with no barrier, which may be too easy, the precursor alone first goes on depositing at 50 °C in rev-vdW-DF2. Only bare C atoms and chains become graphite, so any other fragments can jam the face, and delay that by over 100 K. Near or below the simulated amounts of O*, DFT's layers rebuild the face or react, so their saturation is unsure, and a real face may go on reacting.", "rev-vdW-DF2": 0.0, "r²SCAN+rVV10": 0.0, "optB88-vdW": 0.0, "RPBE": 0.0}, {"member": "NiAl(110)", "note": "Any metal from the precursor by itself grows at this compound face's rates, though it would soon cover the face, so such growth may be false. The precursor's carbon has no sink in the model's main runs, so any that stays shuts the face, and limits the growth by assumption. A lack of deposition by the precursor alone, or a window's upper end, is therefore no sign that it's stable. In the other limit, if its carbon can also become graphite with no barrier, which may be too easy, the precursor alone first goes on depositing at 75 °C in rev-vdW-DF2. Only bare C atoms and chains become graphite, so any other fragments can jam the face, and delay that by over 100 K. Growth counts as self-limited at 125 to 150 °C in rev-vdW-DF2; 300 to 350 °C in optB88-vdW, though it's unlimited at a lower temperature. Only thresholds tell the two apart, so it may still rise in step with the dose. Growth counts as self-limited at 250 °C in r²SCAN+rVV10, but may not be saturated, since at up to 100 K less the deposit rises steeply with a longer dose. At 275 °C in rev-vdW-DF2; 250 °C in r²SCAN+rVV10 the cycles don't settle, but swing, and their mean is given. Such swings need the model's uniform layer, and may not be real. In rev-vdW-DF2 at 250 to 275 and 375 to 400 °C a dose converts or removes nearly all of the main solid in the one layer within reach, so with a deeper reach it might go on.", "rev-vdW-DF2": 0.0, "r²SCAN+rVV10": 0.0, "optB88-vdW": 0.0, "RPBE": 0.0}, {"member": "Ni₂Al₃(10-11)", "note": "Any metal from the precursor by itself grows at this compound face's rates, though it would soon cover the face, so such growth may be false. As the precursor lands, a ligand already lets go of much of its hold on the metal, so its binding includes that, and its first barriers aren't those of the whole molecule. Whether a search finds such a form is partly chance, and can make similar precursors' binding differ by over 2 eV. The precursor's carbon has no sink in the model's main runs, so any that stays shuts the face, and limits the growth by assumption. A lack of deposition by the precursor alone, or a window's upper end, is therefore no sign that it's stable. In the other limit, if its carbon can also become graphite with no barrier, which may be too easy, the precursor alone first goes on depositing at 225 °C in rev-vdW-DF2. Only bare C atoms and chains become graphite, so any other fragments can jam the face, and delay that by over 100 K. In rev-vdW-DF2 at 225 to 325 and 400 °C a dose converts or removes nearly all of the main solid in the one layer within reach, so with a deeper reach it might go on. Near or below the simulated amounts of O*, DFT's layers rebuild the face or react, so their saturation is unsure, and a real face may go on reacting.", "rev-vdW-DF2": 0.0, "r²SCAN+rVV10": 0.0, "optB88-vdW": 0.0, "RPBE": 0.0}], "agreement": {"margin": 25.0, "all methods but RPBE": {"on_each_member's_sign": {"agree": 0, "disagree": 0, "too_close_to_tell": 3}, "on_each_pair's_order": {"agree": 0, "disagree": 0, "too_close_to_tell": 3}}, "all methods": {"on_each_member's_sign": {"agree": 0, "disagree": 0, "too_close_to_tell": 3}, "on_each_pair's_order": {"agree": 0, "disagree": 0, "too_close_to_tell": 3}}, "r²SCAN+rVV10 against rev-vdW-DF2": {"on_each_member's_sign": {"agree": 0, "disagree": 0, "too_close_to_tell": 3}, "on_each_pair's_order": {"agree": 0, "disagree": 0, "too_close_to_tell": 3}, "mean_difference": 0.0, "mean_absolute_difference_as_percent_of_the_mean_size": null, "mean_absolute_difference_in_changes_between_members_as_percent_of_their_mean_size": null}, "optB88-vdW against rev-vdW-DF2": {"on_each_member's_sign": {"agree": 0, "disagree": 0, "too_close_to_tell": 3}, "on_each_pair's_order": {"agree": 0, "disagree": 0, "too_close_to_tell": 3}, "mean_difference": 0.0, "mean_absolute_difference_as_percent_of_the_mean_size": null, "mean_absolute_difference_in_changes_between_members_as_percent_of_their_mean_size": null}, "RPBE against rev-vdW-DF2": {"on_each_member's_sign": {"agree": 0, "disagree": 0, "too_close_to_tell": 3}, "on_each_pair's_order": {"agree": 0, "disagree": 0, "too_close_to_tell": 3}, "mean_difference": 0.0, "mean_absolute_difference_as_percent_of_the_mean_size": null, "mean_absolute_difference_in_changes_between_members_as_percent_of_their_mean_size": null}}}]}